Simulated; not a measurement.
{"formula": "BaAgZr2F11", "space_group": "I4_1/a", "property": "pair of antisites", "of": {"defect": "Ag and Ba on each other's sites", "charge": 0}, "method": {"name": "r²SCAN supercell, relaxed in a fixed cell", "program": "dft", "known_error": "It wasn't checked against measurement; in our tests larger cells changed it by up to 0.52 eV, and may change it by more where the two atoms aren't neighbours or leave their sites."}, "notes": ["Two nearby atoms of unlike elements, from among Ag, Ba and Zr, were exchanged in a supercell of 120 atoms that repeats every 11.6 Å, and all atoms were relaxed in the fixed cell.", "Only the neutral defect was calculated, though in a crystal with a gap a charged one may cost less.", "The remaining notes are on the crystal's structure and ground state.", "r²SCAN puts Cu's and Ag's filled d levels too high, so such a compound's gap is typically 1 to 2 eV too narrow, and can close."], "values": {"energy_to_exchange_two_nearby_atoms_eV": 1.14}, "structure": {"origin_choice": 2, "cell": {"a": 8.228, "c": 24.222}, "sites": [["Ag", "8e", 0, 0.25, 0.0042], ["Ba", "8e", 0, 0.25, 0.5373], ["Zr", "16f", 0.1407, 0.0351, 0.8739], ["F", "8e", 0, 0.25, 0.372], ["F", "16f", 0.0695, 0.0436, 0.0764], ["F", "16f", 0.0714, 0.036, 0.1738], ["F", "16f", 0.1077, 0.4327, 0.4516], ["F", "16f", 0.123, 0.4452, 0.2999], ["F", "16f", 0.1148, 0.4418, 0.6282]], "relaxed_in": "r²SCAN", "starting_structure": "a guess, made by putting other elements into another crystal's structure, and relaxing or resizing it with learned potentials"}, "ground_state": {"method": "r²SCAN", "program": "dft", "energy_above_hull_meV_per_atom": 0, "magnetic_order": "none"}, "notes_on_the_results": {"notes": ["The cheapest pair is Ag–Ba (4.24 Å), whose exchange takes 1.14 eV.", "The mean distance to the atoms that were nearest to each site goes from 2.45 to 2.60 Å with Ba on Ag's site (6 F, which end at 2.47 to 2.75 Å) and from 2.76 to 2.76 Å with Ag on Ba's site (10 F, which end at 2.52 to 3.09 Å). Those atoms are each site's nearest before the swap, and needn't be so afterwards.", "The crystal's gap in r²SCAN is 4.09 eV, and the swap leaves no level deep in it, and no free electrons or holes.", "A learned potential (PET-OMat) gave DFT its first guess, and found no other low minimum by pushing the atoms around this pair, leaving aside any in which it goes back. Further pairs were relaxed only with that potential, which puts Ag–Zr (3.94 Å), Ag–Zr (3.80 Å), Ag–Zr (3.91 Å) and 3 more higher, though it can misrank them."]}, "run_times": {"this_property": ["The learned potential PET-OMat, relaxations of a supercell with an antisite pair (120 atoms, 7 defect positions): 1.8 min on 16 vCPUs (Intel Xeon).", "r²SCAN relaxation in a fixed cell, 2 runs (120 atoms, 6 k-points): 2.0 min (6 steps) and 2.1 min (5 steps) on 16 vCPUs (Intel Xeon).", "r²SCAN single point, 4 runs: from 26 s (60 atoms, 24 k-points) to 1.9 min (120 atoms, 6 k-points, spin-polarised) on 16 vCPUs (Intel Xeon), summing to 5.4 min.", "r²SCAN single point (60 atoms, 12 k-points): 34 s on 4 vCPUs (Intel Xeon).", "Together these used 3.0 vCPU-hours.", "Its runs, timed or not, include those on the perfect crystal."]}}